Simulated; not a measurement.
{"formula": "SrHoSi4N7", "space_group": "P6_3mc", "property": "refractive index and optical absorption", "method": {"name": "r²SCAN by independent particles, moved to HSE06's gap, without excitons, local fields, phonons or spin–orbit coupling", "program": "our DFT code", "known_error": "We have no test with 4f electrons held in the core, and in our tests on 54 other crystals with direct gaps over 1.2 eV, it missed the refractive index measured below the gap by 3% on average."}, "notes": ["The 4f electrons of Ho are held in the core, so every transition from or to them is missing, and the real crystal can absorb light below these onsets.", "The remaining notes are on the crystal's structure and ground state.", "Ho is calculated as trivalent, with its 4f electrons held in the core, so their moment and levels are left out. Its PAW file is pslibrary's, regenerated with an added f projector that was set by agreement with VASP.", "The gap in r²SCAN is usually too narrow, but the 4f levels that are left out, above all Pr's and Tb's, can really lie inside a wide gap, and make the real one narrower still."], "values": {"refractive_index_at_long_wavelengths": 2.11, "electronic_permittivity": 4.46, "refractive_index_at_589_nm": 2.16, "refractive_index_at_589_nm_by_polarisation": {"across c": 2.15, "along c": 2.17}, "birefringence_at_long_wavelengths": 0.01, "birefringence_at_589_nm": 0.013, "abbe_number": 35, "onset_of_direct_absorption_at_1_per_μm_eV": 4.73, "onset_above_band_gap_eV": 0.52, "onset_of_direct_absorption_at_10_per_μm_eV": 5.34, "direct_absorption_at_589_nm_per_μm": 0, "efficiency_of_an_ideal_solar_cell_0.5_μm_thick_by_direct_absorption_percent": 0.0}, "structure": {"cell": {"a": 6.006, "c": 9.792}, "sites": [["Sr", "2b", "1/3", "2/3", 0], ["Ho", "2b", "1/3", "2/3", 0.37], ["Si", "2a", 0, 0, 0.4465], ["Si", "6c", 0.1738, 0.8262, 0.6796], ["N", "2a", 0, 0, 0.2557], ["N", "6c", 0.1531, 0.8469, 0.5065], ["N", "6c", 0.4885, 0.5115, 0.7319]], "relaxed_in": "r²SCAN", "starting_structure": "a guess, made by putting other elements into another crystal's structure, and relaxing or resizing it with learned potentials"}, "ground_state": {"method": "r²SCAN", "program": "our DFT code", "energy_above_hull_meV_per_atom": 0, "magnetic_order_without_4f_moments": "none"}, "notes_on_the_results": {"notes": ["Every transition is moved up by 0.74 eV, which makes the least direct gap 4.36 eV, as in HSE06. The band gap in HSE06 is 4.20 eV, and without phonons nothing is absorbed between the two.", "The transition across r²SCAN's least direct gap, at Γ, is forbidden or nearly so: its Kane energy 2|p|²/m is under 0.01 eV. The first transition at that point whose mean Kane energy is 1 eV or more lies 0.58 eV higher.", "Direct absorption that is under 1 per μm, but can still matter in a thick piece, begins at the least direct gap of 4.36 eV.", "Some polarisation reaches 1 per μm at 4.70 eV, and at 4.94 eV all of them do, a spread of 0.24 eV. By axis, it is first reached at 4.94 eV across c and 4.70 eV along c.", "The onsets share the error of HSE06's gap. In our tests on crystals other than halides to which it gave 4 to 6 eV, HSE06 missed 14 measured band gaps by 0.4 eV on average, nearly always too narrow, and 28 edges of absorption by as much, either way."]}, "run_times": {"this_property": ["Our DFT code, HSE06 single point with band energies (26 atoms, 18 k-points, bands at 2 k-points): 46 s on 16 vCPUs (Intel Xeon).", "Our DFT code, r²SCAN single point with independent-particle optics (26 atoms, 75 k-points, 162 bands, k·p interpolation between the k-points): 1.9 min on 4 vCPUs (Intel Xeon).", "Our DFT code, r²SCAN single point with independent-particle optics (26 atoms, 75 k-points, 1 k-point for the optics, 63 empty bands): 41 s on 4 vCPUs (Intel Xeon).", "Together these used 22 vCPU-minutes."]}}